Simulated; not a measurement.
{"material": "Ccce AuSn₄(001) on Fd-3m Si(111)", "family": "metals on semiconductors and insulators", "design": {"substrate": "Si", "film": "AuSn4", "fit": 1}, "method": "One abrupt interface between two stoichiometric slabs in vacuum, at 0 K, with the film strained to the substrate. Indices are on the axes of each space group's standard setting. Each crystal was relaxed beforehand in r²SCAN+rVV10 in VASP. The learned potential PET-MAD ranked its faces and endings, and with D3 chose the arrangement, and but for magnetic metals and some other magnets set the film's thinning and inner displacements and each slab's far face, which DFT holds as they are. r²SCAN+rVV10 in our DFT code (PAW, 480 eV, dipole correction) relaxed up to 6 Å on each side of the interface, and the same atoms of each slab alone, for up to three pairs of endings. The values are those of the pair with the highest work of separation less the cost of its two cuts, which is the potential's less what the bare slabs gain in DFT. A bare slab of diamond, Si, Ge or SiC is then run again, as a single point, from parallel and opposed spins on its atoms that lack a fourth neighbour. If that lowers it by over 0.02 J/m², the joined cell is run from the same start. A cell that spin lowers by over 0.005 J/m², and leaves with a force of over 0.3 eV/Å, is relaxed again with it, and each cell's lowest state counts. That is done for the first pair of endings, and for any other that trails it by less than the first's bare slabs gain plus 0.15 J/m², and their ranking then counts each joined cell's gain too. Band edges are those of the unstrained bulk crystals in HSE06, plus any spin–orbit shift, lined up by the atoms' potentials in each slab's middle, and followed to the interface along any field there.", "check_against_measurements": {"summary": "The barriers were compared with published measurements on 249 pairs, whatever face was measured and with a pair's two barriers related by its measured gap, and were 0.45 eV off for electrons and 0.53 for holes (root mean square), with the largest misses on wide gaps. Their differences between two substrates under one metal beat predicting none, though for electrons only narrowly without the gaps of over 5 eV, but those between two metals on one substrate didn't: they were 0.44 eV off against 0.38, though 70% of those measured at 0.2 eV or more had the right sign. The works were compared with those of 62 pairs, mostly from liquid drops on ceramics or glass and then raised by 28% (the median by which the solid metals' calculated surface energies exceed their liquids' measured surface tensions), and were 0.76 J/m² too high on average, most of all on nitrides, SiC and diamond, and their differences were worse than predicting none (1.04 against 0.54 J/m²). The dipole is unchecked. Where two metals' barriers were calculated to differ by 0.65 eV or more, the measured difference was typically a third of that, so a ranking of metals is the calculation's, and may not hold in real contacts. The 25 electron barriers that were calculated at 0.6 eV or less, with 1.5 eV or more for holes, were 0.5 eV too low on average. About a fifth of the library was added after this comparison: most of its magnets, ordered alloys and semimetals, every crystal of over 24 atoms, and those with Pr, Nd or a noble gas. Eleven electron barriers with those metals, seven of them Cr's, were then 0.77 eV off, or 0.43 without Cr on BN, which was 2.2 eV too low. Three more were stopped unfinished.", "properties": {"electron barrier": {"bar": "missed, with an error in a change of substrate of 0.63 eV, against a bar of 0.40 and 1.31 for predicting no change", "least_change_taken_as_resolved": "0.65 eV"}, "hole barrier": {"bar": "missed, with an error in a change of substrate of 0.80 eV, against a bar of 0.40 and 1.71 for predicting no change", "least_change_taken_as_resolved": "0.8 eV"}}, "failed": {"a barrier's change between two metals on one substrate": "an error of 0.44 eV, against a bar of 0.40 and 0.38 for predicting no change", "work of separation": "an error in a change of 1.04 J/m², against a bar of 0.45 and 0.54 for predicting no change"}}, "known_limit": "Against measurements of liquid metals on crystals with a gap, this method's works of separation did worse than predicting no change. They are those of ideal, clean faces, and can be many times the measured ones, above all on diamond, SiC and nitrides. Our DFT code often warns that a k-mesh, which is shifted off Γ, lacks the crystal's symmetry. For 107 bulk crystals with that warning, the HSE06 gaps were within 0.1 eV of VASP's. Its effect on the slabs is untested.", "warnings": ["Nothing tests how far the two crystals would react in time, or whether this interface could be grown. Other faces, endings or oxygen contents can give very different values."], "caution": "Some of these results are doubtful; see the notes after them.", "substrate": {"formula": "Si", "space_group": "Fd-3m", "lattice_lengths_A": [5.431, 5.431, 5.431], "face": "(111)", "cells_in_the_ending": 1, "outer_planes_before_relaxing": "Si, Si at 0.8 Å", "hse06_gap_eV": 1.12, "r2scan_rvv10_gap_without_spin_orbit_coupling_eV": 0.72, "spin_orbit_coupling_included": false, "bare_ionisation_energy_eV": 5.17, "bare_electron_affinity_eV": 4.05}, "film": {"formula": "AuSn4", "space_group": "Ccce", "lattice_lengths_A": [6.533, 11.803, 6.516], "face": "(001)", "cells_in_the_ending": 1, "outer_planes_before_relaxing": "Sn₂, Au at 1.1 Å, Sn₂ at 2.2 Å", "on_the_relaxed_bare_face": "each element's outermost atom lies at a depth of 0.0 Å for Sn and 1.3 Å for Au", "note": "The lattice lengths are the unstrained crystal's, and the bare levels the strained film's.", "bare_work_function_eV": 4.4}, "fit": "1 cell of AuSn₄(001) on 3 of Si(111), with [110] along [1-21], in 38.3 Å² and 71 atoms; the film is strained by +1.8% and −2.4% in the plane and +0.6% along its normal", "values": {"electron_barrier_eV": 0.75, "hole_barrier_eV": 0.36, "work_of_separation_J_per_m2": 1.8, "shortest_distance_across_A": 2.44, "interface_dipole_eV": -0.41}, "standard_errors": {}, "definitions": {"electron_barrier_eV": "The substrate's conduction edge less the Fermi level.", "hole_barrier_eV": "The Fermi level less the substrate's valence edge.", "work_of_separation_J_per_m2": "The energy to part the interface into two relaxed slabs, with the film still strained.", "shortest_distance_across_A": "The shortest distance between an atom of the substrate and one of the film.", "interface_dipole_eV": "How far joining raises the film's levels against the substrate's, from where a common vacuum level puts them."}, "search": ["the learned potential PET-MAD, with D3's dispersion, relaxed 32 placings, and has a work of separation of 1.77 J/m² for this one", "Si ends, before relaxing and in one cell of its face, in Si, Si at 0.8 Å", "AuSn₄ ends, before relaxing and in one cell of its face, in Sn₂, Au at 1.1 Å, Sn₂ at 2.2 Å", "the far face of Si, away from the interface, is capped with hydrogen, which the count of atoms includes"], "other_endings": [], "bonding": "shortest distance across 2.44 Å (Au–Si, the film's atom first); contacts within 1.17 times their covalent radii and 0.7 Å of both atoms' shortest: Au–Si 2.6 per nm² at 2.44 Å, Sn–Si 5.2 per nm² at 2.64–2.65 Å", "structure": {"cell_A": [[0.0, 6.652, 0.0], [-5.76, -3.326, 0.0], [0.0, 0.0, 51.2]], "symbols": "Si Si Si Si Si Si Si Si Si Si Si Si Si Si Si Si H Si Si Si Si Si Si Si Si Si Si Si Si Si Si Si Si H Si Si Si Si Si Si Si Si Si Si Si Si Si Si Si Si H Sn Sn Au Sn Sn Sn Sn Au Sn Sn Sn Sn Au Sn Sn Sn Sn Au Sn Sn", "substrate_atoms": 51, "positions_from_the_learned_potential_A": [[-3.83, 0.0, 8.05], [-1.91, 1.11, 8.81], [-1.91, 1.11, 11.16], [-3.83, 2.22, 11.94], [-3.84, 2.22, 14.28], [-3.84, -0.0, 15.07], [-3.84, -0.0, 17.42], [-1.92, 1.11, 18.2], [-1.92, 1.11, 20.55], [-3.84, 2.22, 21.34], [-3.84, 2.22, 23.69], [-3.84, 0.0, 24.47], [-3.84, 0.01, 26.83], [-1.93, 1.11, 27.68], [-1.94, 1.11, 30.08], [-3.88, 2.24, 30.84], [-3.83, 0.01, 6.56], [-5.75, 3.33, 8.05], [-3.83, 4.44, 8.81], [-3.83, 4.44, 11.16], [-5.75, -1.11, 11.94], [-0.0, 2.22, 14.28], [-5.76, 3.33, 15.07], [-5.76, 3.33, 17.42], [-3.84, -2.22, 18.2], [-3.84, -2.22, 20.55], [-5.76, -1.11, 21.34], [-5.76, -1.11, 23.69], [-5.76, 3.33, 24.47], [-0.03, 0.01, 26.82], [-3.86, -2.23, 27.56], [-3.86, 4.41, 29.89], [-5.73, -1.07, 30.7], [-5.75, 3.33, 6.56], [-1.91, 3.33, 8.05], [-5.75, 1.11, 8.81], [-5.75, 1.11, 11.16], [-1.91, 5.55, 11.94], [-1.92, -1.11, 14.28], [-1.92, 3.33, 15.07], [-1.92, 3.33, 17.42], [-0.0, 4.43, 18.2], [-0.0, 4.43, 20.55], [-1.92, 5.54, 21.34], [-1.92, 5.54, 23.69], [-1.92, 3.33, 24.47], [-1.93, 3.31, 26.83], [-0.01, 4.45, 27.58], [-5.75, 1.13, 29.92], [-1.95, 5.47, 30.71], [-1.91, 3.33, 6.56], [-5.74, -2.79, 44.64], [-2.26, 2.87, 44.64], [-1.13, 5.03, 43.4], [-3.88, -1.48, 42.71], [-4.13, 1.57, 42.71], [-0.87, 0.28, 41.4], [-1.39, 3.13, 41.4], [-4.01, 3.37, 40.4], [-2.81, -0.87, 39.33], [-5.21, 0.96, 39.33], [-5.69, -2.53, 38.21], [-2.33, 2.62, 38.21], [-1.04, 4.99, 37.1], [-3.7, -1.33, 36.22], [-4.12, 1.55, 36.04], [-0.61, -0.24, 34.64], [-1.3, 2.68, 35.08], [-3.93, 2.29, 33.26], [-2.58, 4.76, 33.2], [-4.96, -0.27, 33.11]], "relaxed_positions_A": [[-3.83, 0.0, 8.05], [-1.91, 1.11, 8.81], [-1.91, 1.11, 11.16], [-3.83, 2.22, 11.94], [-3.84, 2.22, 14.28], [-3.84, 0.0, 15.07], [-3.84, 0.0, 17.42], [-1.92, 1.11, 18.2], [-1.92, 1.11, 20.55], [-3.84, 2.22, 21.34], [-3.84, 2.22, 23.69], [-3.84, 0.0, 24.47], [-3.84, 0.01, 26.83], [-1.93, 1.12, 27.69], [-1.97, 1.13, 30.1], [-3.9, 2.26, 30.85], [-3.83, 0.01, 6.56], [-5.75, 3.33, 8.05], [-3.83, 4.44, 8.81], [-3.83, 4.44, 11.16], [-5.75, -1.11, 11.94], [0.0, 2.22, 14.28], [-5.76, 3.33, 15.07], [-5.76, 3.33, 17.42], [-3.84, -2.22, 18.2], [-3.84, -2.22, 20.55], [-5.76, -1.11, 21.34], [-5.76, -1.11, 23.69], [-5.76, 3.33, 24.47], [-0.03, 0.02, 26.82], [-3.86, -2.22, 27.56], [-3.88, 4.43, 29.9], [-5.75, -1.05, 30.71], [-5.75, 3.33, 6.56], [-1.91, 3.33, 8.05], [-5.75, 1.11, 8.81], [-5.75, 1.11, 11.16], [-1.91, 5.55, 11.94], [-1.92, -1.11, 14.28], [-1.92, 3.33, 15.07], [-1.92, 3.33, 17.42], [0.0, 4.43, 18.2], [0.0, 4.43, 20.55], [-1.92, 5.54, 21.34], [-1.92, 5.54, 23.69], [-1.92, 3.33, 24.47], [-1.93, 3.32, 26.83], [-0.01, 4.46, 27.57], [-5.77, 1.14, 29.91], [-1.96, 5.49, 30.7], [-1.91, 3.33, 6.56], [-5.6, -2.98, 44.64], [-2.11, 2.69, 44.65], [-0.98, 4.85, 43.4], [-3.74, -1.66, 42.71], [-3.99, 1.39, 42.71], [-0.73, 0.1, 41.41], [-1.25, 2.95, 41.41], [-3.87, 3.19, 40.41], [-2.67, -1.05, 39.33], [-5.07, 0.77, 39.33], [-5.54, -2.71, 38.21], [-2.19, 2.44, 38.21], [-0.94, 4.82, 37.11], [-3.61, -1.34, 36.26], [-4.03, 1.53, 36.03], [-0.64, -0.25, 34.73], [-1.23, 2.71, 35.07], [-3.93, 2.34, 33.28], [-2.55, 4.8, 33.18], [-4.93, -0.23, 33.09]], "largest_force_eV_per_A": 0.026}, "spins_of_the_dangling_bonds": ["from a start with opposed spins, and in our DFT code's spheres, the 3 atoms with dangling bonds on Si's joining face keep 0.22 to 0.24 µB, of both signs, when it's bare, and next to none in the joined cell", "spin on the dangling bonds of its joining face lowers Si's bare slab by 0.21 J/m², once it's relaxed again", "starting the dangling bonds with spin lowers the joined cell by next to nothing"], "notes_on_the_results": {"warnings": ["Alone, the slab of Si isn't fully reconstructed, and only its spins keep states out of the depths of its gap. Its bare levels, the dipole and the work may therefore be far from a real surface's, and so may the line-up where the crystals hardly bond.", "The dangling bonds' spins were started only in the collinear ways that the method names, on structures that were found without them. r²SCAN often favours magnetism too much, and the real face may have none."]}, "run_times": ["structure search with the learned potential PET-MAD and D3 (71 atoms): 122 s on 16 vCPUs (AMD EPYC).", "r²SCAN+rVV10 potentials and edges of a bulk crystal in our DFT code (2 atoms): 5 s on 16 vCPUs (Intel Xeon).", "HSE06 band edges of a bulk crystal in our DFT code (2 atoms): 6 s on 16 vCPUs (Intel Xeon).", "r²SCAN+rVV10 relaxation of a slab in our DFT code, 3 runs (20 to 71 atoms): 31 to 219 s each on 16 vCPUs (AMD EPYC).", "r²SCAN+rVV10 single point of a slab in our DFT code, 3 runs (20 to 71 atoms): 24 to 144 s each on 16 vCPUs (AMD EPYC, Intel Xeon).", "r²SCAN+rVV10 single point of a slab, from further starts of its spins, in our DFT code, 4 runs (51 to 71 atoms): 87 to 819 s each on 16 vCPUs (Intel Xeon).", "r²SCAN+rVV10 relaxation of a slab, from further starts of its spins, in our DFT code (51 atoms): 412 s on 16 vCPUs (Intel Xeon).", "HSE06 band edges of Si, at listed points and over the zone, in our DFT code (2 atoms): 7 s on 16 vCPUs (AMD EPYC)."]}